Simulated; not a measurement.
{"material": "Cm ScAl₃N₄(010) [wurtzite (11-20)] on Cmc2₁ Si₂N₂O(100)", "family": "junctions of semiconductors and insulators", "design": {"substrate": "Si2N2O", "film": "ScAl3N4", "fit": 1}, "method": "One abrupt interface between two stoichiometric slabs in vacuum, at 0 K, with the film strained to the substrate. Indices are on the axes of each space group's standard setting. Each crystal was relaxed beforehand in r²SCAN+rVV10 in VASP. The learned potential PET-MAD ranked its faces and endings, and with D3 chose the arrangement, and but for magnetic metals and some other magnets set the film's thinning and inner displacements and each slab's far face, which DFT holds as they are. r²SCAN+rVV10 in our DFT code (PAW, 480 eV, dipole correction) relaxed up to 6 Å on each side of the interface, and the same atoms of each slab alone, for up to three pairs of endings. The values are those of the pair with the highest work of separation less the cost of its two cuts, which is the potential's less what the bare slabs gain in DFT. That pair's bare substrate is then looked up in a table, made once beforehand, of the slabs that this library's calculations relaxed for the same cut of that face. The lowest in the same cell and on the same k-mesh is taken, unless one on another mesh, or in a smaller cell that tiles this one, is clearly lower. Any with more paired anions is passed over. The table's slab is run as it stands, in this cell and on this k-mesh, and here it's 0.39 J/m² lower than the search's own. So the work of separation, the substrate's bare levels and the dipole are that slab's. The bare film is the search's own, and may not be its lowest. The field that carries the joined cell's band edges to the interface is still fitted with the search's own slab. Band edges are those of the unstrained bulk crystals in HSE06, plus any spin–orbit shift, lined up by the atoms' potentials in each slab's middle, and followed to the interface along any field there.", "check_against_measurements": {"summary": "The valence offsets were compared with published measurements on 103 pairs, whatever face was measured, and the conduction offsets on 40, many of them derived from measured gaps. They were 0.91 and 0.93 eV off (root mean square). Half of the valence offsets were within 0.38 eV, but 19 missed by over 1 eV, and the worst by 3.9 eV. Sorted afterwards, those with a face that is said to be made neutral by a partly filled plane, or with a warning of a field, did no better than predicting no change, and those with a gap of over 6 eV were about 1.2 eV off. The work and the dipole are unchecked. About a fifth of the library was added after this comparison: most of its magnets, ordered alloys and semimetals, every crystal of over 24 atoms, and those with Pr, Nd or a noble gas.", "properties": {"valence offset": {"bar": "missed, with a mean error in a change of 0.92 eV, against a bar of 0.35 and 1.76 for predicting no change", "least_change_taken_as_resolved": "0.95 eV"}, "conduction offset": {"bar": "missed, with a mean error in a change of 0.70 eV, against a bar of 0.35 and 1.42 for predicting no change", "least_change_taken_as_resolved": "0.95 eV"}}}, "known_limit": "Our DFT code often warns that a k-mesh, which is shifted off Γ, lacks the crystal's symmetry. For 107 bulk crystals with that warning, the HSE06 gaps were within 0.1 eV of VASP's. Its effect on the slabs is untested.", "warnings": ["ScAl₃N₄ is a small ordered cell, which stands for a crystal whose mixed atoms are usually disordered. Its gap and band edges may differ from a random one's by a few tenths of an eV.", "Nothing tests how far the two crystals would react in time, or whether this interface could be grown. Other faces, endings or oxygen contents can give very different values."], "caution": "Some of these results are doubtful; see the notes after them.", "substrate": {"formula": "Si2N2O", "space_group": "Cmc2_1", "lattice_lengths_A": [8.874, 5.489, 4.849], "face": "(100)", "cells_in_the_ending": 1, "outer_planes_before_relaxing": "O, Si₂ at 1.6 Å, N₂ at 1.9 Å, N₂ at 2.5 Å (the cut goes through a plane of O₂, and leaves it partly filled, with O)", "on_the_relaxed_bare_face": "each element's outermost atom lies at a depth of 0.0 Å for O, 1.2 Å for Si and 1.4 Å for N", "hse06_gap_eV": 6.65, "r2scan_rvv10_gap_without_spin_orbit_coupling_eV": 5.54, "spin_orbit_coupling_included": false, "bare_ionisation_energy_eV": 8.06, "bare_electron_affinity_eV": 1.41}, "film": {"formula": "ScAl3N4", "space_group": "Cm", "lattice_lengths_A": [11.554, 3.202, 5.592], "face": "(010)", "cells_in_the_ending": 1, "outer_planes_before_relaxing": "ScAl₃N₄, ScAl₃N₄ at 1.6 Å", "on_the_relaxed_bare_face": "each element's outermost atom lies at a depth of 0.0 Å for Sc, 0.0 Å for N and 0.4 Å for Al", "note": "The lattice lengths are the unstrained crystal's, and the bare levels the strained film's.", "hse06_gap_eV": 5.04, "r2scan_rvv10_gap_without_spin_orbit_coupling_eV": 4.23, "spin_orbit_coupling_included": false, "bare_ionisation_energy_eV": 6.03, "bare_electron_affinity_eV": 0.99}, "fit": "1 cell of ScAl₃N₄(010) on 2 of Si₂N₂O(100), with [001] along [010], in 53.2 Å² and 196 atoms; the film is strained by −1.8% and −4.1% in the plane and +2.8% along its normal", "values": {"valence_offset_eV": 1.25, "conduction_offset_eV": -0.36, "work_of_separation_J_per_m2": 3.19, "shortest_distance_across_A": 1.71, "interface_dipole_eV": -0.79, "alignment": "straddling (type I), with the lower conduction edge in ScAl₃N₄ and the higher valence edge in ScAl₃N₄"}, "standard_errors": {}, "definitions": {"valence_offset_eV": "The film's valence edge less the substrate's.", "conduction_offset_eV": "The film's conduction edge less the substrate's.", "work_of_separation_J_per_m2": "The energy to part the interface into two relaxed slabs, with the film still strained.", "shortest_distance_across_A": "The shortest distance between an atom of the substrate and one of the film.", "interface_dipole_eV": "How far joining raises the film's levels against the substrate's, from where a common vacuum level puts them."}, "search": ["the learned potential PET-MAD, with D3's dispersion, relaxed 32 placings, and has a work of separation of 3.60 J/m² for this one, against its own bare slabs", "Si₂N₂O ends, before relaxing and in one cell of its face, in O, Si₂ at 1.6 Å, N₂ at 1.9 Å, N₂ at 2.5 Å (the cut goes through a plane of O₂, and leaves it partly filled, with O)", "ScAl₃N₄ ends, before relaxing and in one cell of its face, in ScAl₃N₄, ScAl₃N₄ at 1.6 Å", "ScAl₃N₄'s indices are on its ordered cell's axes, and its (010) is the (11-20) face of its parent wurtzite"], "other_endings": [], "bonding": "shortest distance across 1.71 Å (N–Si, the film's atom first); contacts within 1.17 times their covalent radii and 0.7 Å of both atoms' shortest: N–Si 3.8 per nm² at 1.71–1.72 Å, Al–O 3.8 per nm² at 1.80–1.82 Å, Sc–O 1.9 per nm² at 2.37 Å, Sc–N 1.9 per nm² at 2.75 Å", "structure": {"cell_A": [[0.0, 5.489, 0.0], [-9.698, 0.0, 0.0], [0.0, 0.0, 56.0]], "symbols": "O Si Si N N N N Si Si O O Si Si N N N N Si Si O O Si Si N N N N Si Si O O Si Si N N N N Si Si O O Si Si N N N N Si Si O O Si Si N N N N Si Si O O Si Si N N N N Si Si O O Si Si N N N N Si Si O O Si Si N N N N Si Si O O Si Si N N N N Si Si O Sc Al Al Al N N N N Sc Al Al Al N N N N Sc Al Al Al N N N N Sc Al Al Al N N N N Sc Al Al Al N N N N Sc Al Al Al N N N N Sc Al Al Al N N N N Sc Al Al Al N N N N Sc Al Al Al N N N N Sc Al Al Al N N N N Sc Al Al Al N N N N Sc Al Al Al N N N N", "substrate_atoms": 100, "positions_from_the_learned_potential_A": [[-4.51, 1.61, 7.39], [-9.64, 1.88, 8.86], [-2.45, 3.49, 9.42], [-1.63, 2.06, 9.43], [-4.09, 3.45, 9.46], [-4.1, 0.74, 10.05], [-1.65, 4.84, 9.95], [-2.44, 0.85, 10.35], [-9.67, 4.72, 10.36], [-4.63, 4.32, 11.93], [-2.14, 1.15, 11.93], [-0.0, 4.66, 13.5], [-2.43, 0.83, 13.5], [-1.68, 4.81, 13.86], [-4.1, 0.68, 13.86], [-4.1, 3.43, 14.43], [-1.68, 2.06, 14.43], [-2.43, 3.57, 14.8], [-0.0, 1.91, 14.8], [-4.59, 1.57, 16.36], [-2.17, 3.92, 16.36], [-0.0, 1.91, 17.93], [-2.43, 3.57, 17.93], [-1.68, 2.06, 18.29], [-4.1, 3.43, 18.29], [-4.1, 0.68, 18.87], [-1.68, 4.81, 18.87], [-2.43, 0.83, 19.23], [-0.0, 4.66, 19.23], [-4.59, 4.32, 20.8], [-2.17, 1.17, 20.8], [-0.0, 4.66, 22.37], [-2.43, 0.83, 22.37], [-1.68, 4.81, 22.73], [-4.1, 0.68, 22.73], [-4.1, 3.43, 23.31], [-1.68, 2.06, 23.31], [-2.43, 3.57, 23.67], [-0.0, 1.91, 23.67], [-4.52, 1.62, 25.23], [-2.19, 3.82, 25.26], [-9.62, 1.88, 26.84], [-2.32, 3.49, 26.85], [-1.58, 1.98, 27.26], [-3.96, 3.32, 27.34], [-4.0, 0.58, 27.66], [-1.5, 4.73, 27.68], [-2.35, 0.69, 28.09], [-9.58, 4.68, 28.28], [-2.31, 0.63, 29.7], [-9.36, 1.61, 7.39], [-4.79, 1.88, 8.86], [-7.3, 3.49, 9.42], [-6.48, 2.06, 9.43], [-8.94, 3.45, 9.46], [-8.95, 0.74, 10.05], [-6.49, 4.84, 9.95], [-7.29, 0.85, 10.35], [-4.82, 4.72, 10.36], [-9.47, 4.32, 11.93], [-6.99, 1.15, 11.93], [-4.85, 4.66, 13.5], [-7.27, 0.83, 13.5], [-6.52, 4.81, 13.86], [-8.95, 0.68, 13.86], [-8.95, 3.43, 14.43], [-6.52, 2.06, 14.43], [-7.27, 3.57, 14.8], [-4.85, 1.91, 14.8], [-9.44, 1.57, 16.36], [-7.02, 3.92, 16.36], [-4.85, 1.91, 17.93], [-7.27, 3.57, 17.93], [-6.52, 2.06, 18.29], [-8.95, 3.43, 18.29], [-8.95, 0.68, 18.87], [-6.52, 4.81, 18.87], [-7.27, 0.83, 19.23], [-4.85, 4.66, 19.23], [-9.44, 4.32, 20.8], [-7.02, 1.17, 20.8], [-4.85, 4.66, 22.37], [-7.27, 0.83, 22.37], [-6.52, 4.81, 22.73], [-8.95, 0.68, 22.73], [-8.95, 3.43, 23.31], [-6.52, 2.06, 23.31], [-7.27, 3.57, 23.67], [-4.85, 1.91, 23.67], [-9.41, 1.68, 25.25], [-7.12, 3.86, 25.25], [-4.73, 1.86, 26.81], [-7.2, 3.47, 26.82], [-6.41, 1.98, 27.12], [-8.81, 3.3, 27.46], [-8.83, 0.61, 27.65], [-6.37, 4.7, 27.62], [-7.15, 0.69, 27.95], [-4.75, 4.61, 28.19], [-7.03, 0.79, 29.55], [-4.0, 5.46, 48.61], [-6.12, 1.79, 48.03], [-8.61, 0.29, 48.19], [-1.44, 1.68, 48.16], [-4.36, 1.96, 48.33], [-6.8, 0.12, 48.27], [-9.39, 1.85, 48.58], [-2.05, 0.01, 48.29], [-8.86, 2.84, 46.88], [-1.46, 4.69, 46.75], [-3.82, 2.82, 46.77], [-6.31, 4.64, 46.74], [-9.26, 4.84, 46.75], [-1.9, 2.82, 46.72], [-4.46, 4.56, 46.85], [-6.78, 2.83, 46.68], [-3.96, 0.06, 45.15], [-6.25, 1.97, 45.07], [-8.69, 0.13, 45.1], [-1.46, 1.9, 45.08], [-4.35, 2.08, 45.11], [-6.75, 0.11, 45.11], [-9.3, 1.86, 45.16], [-1.9, 0.06, 45.08], [-8.79, 2.82, 43.47], [-1.38, 4.72, 43.47], [-3.84, 2.87, 43.47], [-6.33, 4.67, 43.47], [-9.19, 4.82, 43.47], [-1.91, 2.86, 43.47], [-4.48, 4.58, 43.47], [-6.72, 2.81, 43.47], [-3.94, 0.08, 41.83], [-6.23, 1.98, 41.83], [-8.69, 0.13, 41.83], [-1.48, 1.92, 41.83], [-4.34, 2.08, 41.83], [-6.76, 0.12, 41.83], [-9.33, 1.84, 41.83], [-1.88, 0.07, 41.83], [-8.79, 2.82, 40.18], [-1.38, 4.72, 40.18], [-3.84, 2.87, 40.18], [-6.33, 4.67, 40.18], [-9.19, 4.82, 40.18], [-1.91, 2.86, 40.18], [-4.48, 4.58, 40.18], [-6.72, 2.81, 40.18], [-3.94, 0.08, 38.54], [-6.23, 1.98, 38.54], [-8.69, 0.13, 38.54], [-1.48, 1.92, 38.54], [-4.34, 2.08, 38.54], [-6.76, 0.12, 38.54], [-9.33, 1.84, 38.54], [-1.88, 0.07, 38.54], [-8.79, 2.82, 36.89], [-1.38, 4.72, 36.89], [-3.84, 2.87, 36.89], [-6.33, 4.67, 36.89], [-9.19, 4.82, 36.89], [-1.91, 2.86, 36.89], [-4.48, 4.58, 36.89], [-6.72, 2.81, 36.89], [-3.98, 0.06, 35.2], [-6.25, 1.97, 35.29], [-8.68, 0.12, 35.25], [-1.47, 1.92, 35.27], [-4.35, 2.08, 35.25], [-6.74, 0.11, 35.27], [-9.31, 1.84, 35.2], [-1.92, 0.08, 35.31], [-8.81, 2.78, 33.49], [-1.43, 4.72, 33.71], [-3.85, 2.86, 33.62], [-6.35, 4.67, 33.63], [-9.23, 4.78, 33.61], [-1.93, 2.87, 33.67], [-4.48, 4.6, 33.43], [-6.77, 2.85, 33.75], [-3.9, 0.06, 31.74], [-6.35, 2.03, 32.13], [-8.76, 0.08, 32.0], [-1.54, 2.0, 31.99], [-4.49, 2.0, 32.0], [-6.88, 0.22, 32.13], [-9.41, 1.77, 31.77], [-1.91, 0.16, 32.2], [-8.64, 2.51, 30.06], [-1.48, 4.79, 30.59], [-3.93, 2.97, 30.58], [-6.54, 4.83, 30.53], [-9.42, 4.62, 30.0], [-2.2, 3.16, 30.7], [-4.76, 4.47, 29.9], [-7.06, 3.17, 30.9]], "relaxed_positions_A": [[-4.51, 1.61, 7.39], [-9.64, 1.88, 8.86], [-2.45, 3.49, 9.42], [-1.63, 2.06, 9.43], [-4.09, 3.45, 9.46], [-4.1, 0.74, 10.05], [-1.65, 4.84, 9.95], [-2.44, 0.85, 10.35], [-9.67, 4.72, 10.36], [-4.63, 4.32, 11.93], [-2.14, 1.15, 11.93], [-0.0, 4.66, 13.5], [-2.43, 0.83, 13.5], [-1.68, 4.81, 13.86], [-4.1, 0.68, 13.86], [-4.1, 3.43, 14.43], [-1.68, 2.06, 14.43], [-2.43, 3.57, 14.8], [-0.0, 1.91, 14.8], [-4.59, 1.57, 16.36], [-2.17, 3.92, 16.36], [-0.0, 1.91, 17.93], [-2.43, 3.57, 17.93], [-1.68, 2.06, 18.29], [-4.1, 3.43, 18.29], [-4.1, 0.68, 18.87], [-1.68, 4.81, 18.87], [-2.43, 0.83, 19.23], [-0.0, 4.66, 19.23], [-4.59, 4.32, 20.8], [-2.17, 1.17, 20.8], [-0.0, 4.66, 22.37], [-2.43, 0.83, 22.37], [-1.68, 4.81, 22.73], [-4.1, 0.68, 22.73], [-4.1, 3.43, 23.31], [-1.68, 2.06, 23.31], [-2.43, 3.57, 23.67], [-0.0, 1.91, 23.67], [-4.51, 1.61, 25.22], [-2.18, 3.83, 25.26], [-9.63, 1.86, 26.84], [-2.32, 3.49, 26.85], [-1.58, 1.98, 27.25], [-3.97, 3.32, 27.32], [-4.01, 0.59, 27.67], [-1.51, 4.73, 27.67], [-2.35, 0.69, 28.1], [-9.59, 4.66, 28.28], [-2.28, 0.63, 29.71], [-9.36, 1.61, 7.39], [-4.79, 1.88, 8.86], [-7.3, 3.49, 9.42], [-6.48, 2.06, 9.43], [-8.94, 3.45, 9.46], [-8.95, 0.74, 10.05], [-6.49, 4.84, 9.95], [-7.29, 0.85, 10.35], [-4.82, 4.72, 10.36], [-9.47, 4.32, 11.93], [-6.99, 1.15, 11.93], [-4.85, 4.66, 13.5], [-7.27, 0.83, 13.5], [-6.52, 4.81, 13.86], [-8.95, 0.68, 13.86], [-8.95, 3.43, 14.43], [-6.52, 2.06, 14.43], [-7.27, 3.57, 14.8], [-4.85, 1.91, 14.8], [-9.44, 1.57, 16.36], [-7.02, 3.92, 16.36], [-4.85, 1.91, 17.93], [-7.27, 3.57, 17.93], [-6.52, 2.06, 18.29], [-8.95, 3.43, 18.29], [-8.95, 0.68, 18.87], [-6.52, 4.81, 18.87], [-7.27, 0.83, 19.23], [-4.85, 4.66, 19.23], [-9.44, 4.32, 20.8], [-7.02, 1.17, 20.8], [-4.85, 4.66, 22.37], [-7.27, 0.83, 22.37], [-6.52, 4.81, 22.73], [-8.95, 0.68, 22.73], [-8.95, 3.43, 23.31], [-6.52, 2.06, 23.31], [-7.27, 3.57, 23.67], [-4.85, 1.91, 23.67], [-9.41, 1.66, 25.25], [-7.11, 3.87, 25.25], [-4.73, 1.86, 26.81], [-7.2, 3.47, 26.82], [-6.42, 1.97, 27.12], [-8.81, 3.29, 27.44], [-8.83, 0.59, 27.64], [-6.38, 4.7, 27.63], [-7.16, 0.68, 27.96], [-4.75, 4.6, 28.21], [-7.04, 0.79, 29.56], [-3.99, 5.48, 48.65], [-6.11, 1.81, 48.07], [-8.6, 0.31, 48.23], [-1.43, 1.7, 48.2], [-4.35, 1.98, 48.37], [-6.79, 0.15, 48.31], [-9.38, 1.87, 48.61], [-2.04, 0.03, 48.32], [-8.84, 2.86, 46.92], [-1.45, 4.71, 46.78], [-3.81, 2.84, 46.81], [-6.3, 4.66, 46.78], [-9.25, 4.86, 46.78], [-1.88, 2.84, 46.76], [-4.44, 4.58, 46.89], [-6.77, 2.85, 46.72], [-3.95, 0.08, 45.19], [-6.24, 1.99, 45.11], [-8.68, 0.15, 45.14], [-1.45, 1.92, 45.12], [-4.34, 2.1, 45.15], [-6.74, 0.13, 45.14], [-9.29, 1.88, 45.2], [-1.89, 0.08, 45.12], [-8.78, 2.84, 43.51], [-1.37, 4.74, 43.51], [-3.83, 2.89, 43.51], [-6.32, 4.69, 43.51], [-9.17, 4.84, 43.51], [-1.9, 2.88, 43.51], [-4.47, 4.6, 43.51], [-6.71, 2.83, 43.51], [-3.93, 0.1, 41.87], [-6.22, 2.0, 41.87], [-8.68, 0.15, 41.87], [-1.47, 1.94, 41.87], [-4.33, 2.1, 41.87], [-6.75, 0.14, 41.87], [-9.32, 1.86, 41.87], [-1.86, 0.09, 41.87], [-8.78, 2.84, 40.22], [-1.37, 4.74, 40.22], [-3.83, 2.89, 40.22], [-6.32, 4.69, 40.22], [-9.17, 4.84, 40.22], [-1.9, 2.88, 40.22], [-4.47, 4.6, 40.22], [-6.71, 2.83, 40.22], [-3.93, 0.1, 38.58], [-6.22, 2.0, 38.58], [-8.68, 0.15, 38.58], [-1.47, 1.94, 38.58], [-4.33, 2.1, 38.58], [-6.75, 0.14, 38.58], [-9.32, 1.86, 38.58], [-1.86, 0.09, 38.58], [-8.78, 2.84, 36.93], [-1.37, 4.74, 36.93], [-3.83, 2.89, 36.93], [-6.32, 4.69, 36.93], [-9.17, 4.84, 36.93], [-1.9, 2.88, 36.93], [-4.47, 4.6, 36.93], [-6.71, 2.83, 36.93], [-3.99, 0.08, 35.22], [-6.23, 2.0, 35.33], [-8.65, 0.14, 35.29], [-1.46, 1.93, 35.31], [-4.34, 2.1, 35.28], [-6.72, 0.13, 35.3], [-9.3, 1.86, 35.24], [-1.92, 0.1, 35.35], [-8.82, 2.81, 33.53], [-1.42, 4.75, 33.75], [-3.83, 2.88, 33.64], [-6.33, 4.68, 33.66], [-9.23, 4.81, 33.67], [-1.9, 2.89, 33.71], [-4.46, 4.61, 33.46], [-6.78, 2.87, 33.78], [-3.87, 0.06, 31.75], [-6.33, 2.04, 32.16], [-8.75, 0.13, 32.06], [-1.53, 2.02, 32.02], [-4.47, 1.99, 32.04], [-6.87, 0.23, 32.16], [-9.4, 1.81, 31.79], [-1.88, 0.18, 32.22], [-8.59, 2.52, 30.08], [-1.45, 4.8, 30.6], [-3.95, 2.97, 30.6], [-6.53, 4.84, 30.54], [-9.41, 4.59, 29.98], [-2.23, 3.2, 30.76], [-4.76, 4.48, 29.92], [-7.01, 3.16, 30.9]], "largest_force_eV_per_A": 0.035}, "notes_on_the_results": {"warnings": ["Alone, the slab of Si₂N₂O has states deep in its gap, as a face that isn't fully reconstructed does. Its bare levels, the dipole and the work may therefore be far from a real surface's, and so may the line-up where the crystals hardly bond.", "Alone, the slab of Si₂N₂O has rearranged, moving an atom of O by 1.6 Å. Its bare levels are that slab's, and the work is measured against it.", "The method joins the film to the table's slab again only where under 0.5 J/m² of work is left, so this joined cell is the search's own, and may not be the lowest. A lower one would have a higher work, and could have another line-up and dipole.", "The comparison with measurements had each search's own bare slabs and joined cell, so it doesn't test a work that is found this way."]}, "run_times": ["structure search with the learned potential PET-MAD and D3 (196 atoms): 793 s on 16 vCPUs (AMD EPYC).", "r²SCAN+rVV10 potentials and edges of a bulk crystal in our DFT code, 2 runs (8 to 10 atoms): 4 to 12 s each on 16 vCPUs (AMD EPYC).", "HSE06 band edges of a bulk crystal in our DFT code, 2 runs (8 to 10 atoms): 7 to 8 s each on 16 vCPUs (AMD EPYC).", "r²SCAN+rVV10 relaxation of a slab in our DFT code, 3 runs (96 to 196 atoms): 84 to 411 s each on 16 vCPUs (AMD EPYC, Intel Xeon).", "r²SCAN+rVV10 single point of a slab in our DFT code, 3 runs (96 to 196 atoms): 26 to 116 s each on 16 vCPUs (AMD EPYC).", "r²SCAN+rVV10 single point of the table's slab in our DFT code (100 atoms): 93 s on 16 vCPUs (Intel Xeon).", "HSE06 band edges of Si₂N₂O, at listed points and over the zone, in our DFT code (10 atoms): 11 s on 16 vCPUs (AMD EPYC).", "HSE06 band edges of ScAl₃N₄, at listed points and over the zone, in our DFT code (8 atoms): 13 s on 16 vCPUs (AMD EPYC)."]}